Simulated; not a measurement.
{"formula": "FrRb2PtO4", "space_group": "Immm", "property": "effective masses", "method": {"name": "r²SCAN without spin–orbit coupling or phonons, as the bare bands' conductivity masses, averaged over each edge's carriers at 300 K", "program": "The DFT code and BoltzTraP2 26.3.1"}, "notes": ["A carrier's mass is the harmonic mean over directions.", "The distance to the next band is the least at one k-point, among the states within 0.1 eV of the edge.", "The masses are averaged over magnetic domains.", "Spin–orbit coupling on its heavy atoms can change the masses markedly.", "The moments are held in their order, which a real crystal may have lost at 300 K. Another order, even of nearly the same energy, can halve or double a heavy mass.", "Values are capped at 50 mₑ. A heavier mass is only rough, and the interpolation's noise can make it far too light.", "The remaining notes are on the crystal's structure and ground state.", "Nearly all the compounds of Fr from which the hull is built are copies of like elements' compounds, so a missing competing phase is likelier than usual.", "With spin–orbit coupling a gap in r²SCAN is usually too narrow, so it needn't be nearer the real one than the gap without.", "The magnetic orders were compared without spin–orbit coupling, which is strong on Pt, and can change which is lowest.", "r²SCAN can choose the wrong magnetic order, or give one to a crystal that really has none."], "caution": "Some of these results are doubtful; see the notes after them.", "structure": {"cell": {"a": 4.289, "b": 6.647, "c": 12.372}, "sites": [["Fr", "2a", 0, 0, 0], ["Rb", "4j", 0.5, 0, 0.2741], ["Pt", "2c", 0.5, 0.5, 0], ["O", "8l", 0, 0.1998, 0.3915]], "relaxed_in": "r²SCAN", "starting_structure": "a guess, made by putting other elements into another crystal's structure, with its cell estimated from like compounds, by learned potentials and a fit to DFT's volumes"}, "values": {"electron_mass_mₑ": 17, "electron_masses_by_direction_mₑ": {"along b": 6.6, "along c": "over 50", "along a": "over 50"}, "electron_density_of_states_mass_mₑ": 18, "effective_density_of_conduction_states_at_300_K_per_cm3": 2e+21, "distance_to_the_next_conduction_band_of_its_spin_eV": 0.0, "hole_mass_mₑ": 23, "hole_masses_by_direction_mₑ": {"along b": 9.9, "along a": 42, "along c": "over 50"}, "hole_density_of_states_mass_mₑ": 18, "effective_density_of_valence_states_at_300_K_per_cm3": 1.9e+21, "distance_to_the_next_valence_band_of_its_spin_eV": 0.03}, "ground_state": {"method": "r²SCAN", "program": "dft", "energy_above_hull_meV_per_atom": 0, "magnetic_order": "antiferromagnetic"}, "notes_on_the_results": {"notes": ["Electrons: 6.62 mₑ along b, 65 along c and 150 along a, with a harmonic mean of 17.4. Their density-of-states mass, with all bands and valleys, is 18.3 mₑ. At the edge's own wavevector, the next band of its spin lies 0.04 eV higher. Among the states within 0.1 eV of the edge, that vertical distance falls to zero.", "Holes: 9.94 mₑ along b, 42.0 along a and 310 along c, with a harmonic mean of 23.5. Their density-of-states mass, with all bands and valleys, is 17.9 mₑ. At the edge's own wavevector, the next band of its spin lies 0.23 eV lower. Among the states within 0.1 eV of the edge, that vertical distance falls to about 0.03 eV.", "HSE06 puts a band edge in another valley, so the masses may differ from these.", "The gap of these bands, 1.01 eV, is well under HSE06's, 2.17, so their edges may be other states than the real ones, or have other shapes.", "The magnetic cell is twice as large as the crystal's primitive cell. That folds the bands, so the next band can be the same one, brought from another wavevector.", "The remaining notes are on the crystal's structure and ground state.", "Without a U, the gap in r²SCAN of a compound with moments on an open d shell can be several times too narrow."], "on_the_method": {"known_error": "We have no test on magnets or on bands as narrow as its electrons' and holes', whose masses depend strongly on the functional, and whose real carriers often hop as small polarons."}}, "run_times": {"this_property": ["r²SCAN single point with band energies, 5 runs (16 atoms, 144 k-points, spin-polarised): from 25 s (bands at 2 k-points) to 1.9 min (bands at 200 k-points) on 16 vCPUs (Intel Xeon), summing to 6.1 min.", "BoltzTraP2, band interpolation and Boltzmann transport (16 atoms, 12 bands, 235 irreducible k-points): 4 s on 4 vCPUs (Intel Xeon).", "Together these used 98 vCPU-minutes."]}}